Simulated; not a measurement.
{"property": "segregation of a dopant, solute or vacancy to a planar fault", "host": "ZnO", "host_structure": "wurtzite", "fault": "I1 stacking fault on (0 0 0 1)", "guest": "Fe on a site of Zn, at a charge of +1", "series": ["Guests on sites of Zn at the I1 stacking fault on (0 0 0 1) in wurtzite ZnO"], "definition": "A segregation energy is that of the cell with the guest at a site, less that with it at the reference, 11.4 Å from the fault's middle. A negative one means that the fault binds the guest. The cell has a uniform background of opposite charge, and no free carriers. The record is for this charge alone, which needn't be the stable one. The fault is polar: in r²SCAN an electron's potential energy steps by −0.082 eV across it, as the height rises towards the cation face. So a positive guest lies 0.082 eV higher anywhere above the fault, until free carriers screen the step. Its energies are shifted to count from the crystal on the other side, with the repeated cell's own field taken out. Every method takes r²SCAN's step, so they agree more than they otherwise would.", "method": "r²SCAN, with plane waves and PAW, in a fixed periodic cell of 216 sites, in which the faults lie 23 Å apart and the guest 11.2 Å from its images. The learned potential PET-MAD, which knows no charge, relaxed 24 starts, with the guest or its neighbours pushed off each site. r²SCAN relaxed every atom, from each ideal site, shaken and without symmetry. The plane waves faded out smoothly about a cutoff of 540 eV, with Gaussian smearing of 0.01 eV, and energies are taken to zero width. The k-mesh was 2×2×1, shifted off Γ. The DFT code's search for lower electronic states ran on each final structure, and included magnetic ones. HSE06 and PBEsol repeated the main sites as single points on r²SCAN's structures, at 510 and 510 eV. The structures were scaled by 0.999 for PBEsol, which brings the pure host to that functional's own volume. There is no spin–orbit coupling, and no vibration or temperature. Neighbours are listed out to 2.40 Å, or to 1.22 times the nearest one's distance if that is more.", "known_errors": "No segregation energy has been checked against a measurement. Wider or longer cells moved ten guests' energies by 0.003 eV (3%) on average, and at most by 0.019. A search with about three times the starts, and harder shakes, changed one of 32 cases drawn at random by over 0.01 eV: an interstitial H, by 0.08. None of those guests had a lone pair.", "segregation_energy_on_the_site_nearest_the_fault's_middle_eV": {"r2SCAN": 0.022, "HSE06": 0.02, "PBEsol": 0.024}, "agreement": "The methods agree on the sign. They span 0.004, or 18% of their mean size.", "lowest_site_near_the_fault": {"height_ang": -3.6, "segregation_energy_eV": {"r2SCAN": 0.001, "HSE06": -0.004, "PBEsol": 0.005}}, "sites": [{"height_ang": -0.99, "segregation_energy_eV": {"r2SCAN": 0.022, "HSE06": 0.02, "PBEsol": 0.024}, "r2SCAN": {"without_the_guest": {"stacking": "cubic", "neighbours_ang": "3 O at 1.971, 1 O at 1.983", "bader_charge_e": 1.29}, "neighbours_ang": "3 O at 1.900, 1 O at 1.905", "move_off_the_site_ang": 0.02, "bader_charge_e": 1.74, "moment_muB": 4.02, "gap_on_a_mesh_that_misses_the_band_edges_eV": 1.73}}, {"height_ang": 1.62, "segregation_energy_eV": {"r2SCAN": 0.083, "HSE06": 0.088, "PBEsol": 0.077}, "r2SCAN": {"without_the_guest": {"stacking": "hexagonal", "neighbours_ang": "3 O at 1.971, 1 O at 1.978", "bader_charge_e": 1.28}, "neighbours_ang": "4 O at 1.900", "move_off_the_site_ang": 0.0, "bader_charge_e": 1.73, "moment_muB": 4.01, "gap_on_a_mesh_that_misses_the_band_edges_eV": 1.71}}, {"height_ang": -3.6, "segregation_energy_eV": {"r2SCAN": 0.001, "HSE06": -0.004, "PBEsol": 0.005}, "r2SCAN": {"without_the_guest": {"stacking": "hexagonal", "neighbours_ang": "3 O at 1.971, 1 O at 1.978", "bader_charge_e": 1.29}, "neighbours_ang": "4 O at 1.900", "move_off_the_site_ang": 0.01, "bader_charge_e": 1.74, "moment_muB": 4.02, "gap_on_a_mesh_that_misses_the_band_edges_eV": 1.75}}, {"height_ang": 4.23, "segregation_energy_eV": {"r2SCAN": 0.086}, "r2SCAN": {"without_the_guest": {"stacking": "hexagonal", "neighbours_ang": "3 O at 1.971, 1 O at 1.978", "bader_charge_e": 1.29}, "neighbours_ang": "4 O at 1.900", "move_off_the_site_ang": 0.01, "bader_charge_e": 1.74, "moment_muB": 4.02, "gap_on_a_mesh_that_misses_the_band_edges_eV": 1.7}}, {"height_ang": 9.44, "segregation_energy_eV": {"r2SCAN": 0.083}, "r2SCAN": {"without_the_guest": {"stacking": "hexagonal", "neighbours_ang": "3 O at 1.971, 1 O at 1.978", "bader_charge_e": 1.29}, "neighbours_ang": "4 O at 1.900", "move_off_the_site_ang": 0.01, "bader_charge_e": 1.74, "moment_muB": 4.02, "gap_on_a_mesh_that_misses_the_band_edges_eV": 1.73}}, {"height_ang": -11.42, "role": "the reference", "stands_at_eV": 0.0, "r2SCAN": {"without_the_guest": {"stacking": "hexagonal", "neighbours_ang": "3 O at 1.971, 1 O at 1.978", "bader_charge_e": 1.29}, "neighbours_ang": "4 O at 1.900", "move_off_the_site_ang": 0.01, "bader_charge_e": 1.74, "moment_muB": 4.02, "gap_on_a_mesh_that_misses_the_band_edges_eV": 1.76}}], "clean_fault_r2SCAN": {"energy_mJ_per_m2": 34.0, "expansion_along_the_normal_ang": 0.012, "volume_for_each_site_ang3": 11.82}, "perfect_crystal_r2SCAN": {"space_group": "P6_3mc (186)", "unstrained_cell_to_which_the_indices_refer": {"a_ang": 3.236, "b_ang": 3.236, "c_ang": 5.212, "alpha": 90.0, "beta": 90.0, "gamma": 120.0}, "bulk_modulus_at_fixed_shape_and_sites_GPa": 150, "unstrained_gap_eV": 1.26}, "structures_r2SCAN": {"about": "The atoms are those nearest the guest, in Å from it, with z along the fault's normal.", "cell_ang": [[9.707, -5.604, 0.0], [0.0, 11.208, 0.0], [-1.618, 0.934, 23.465]], "at_a_height_of_-0.99_ang": ["Fe 0.000 0.000 0.000", "O 1.560 -0.901 -0.603", "O -1.560 -0.901 -0.603", "O 0.000 1.801 -0.603", "O -0.001 0.000 1.905", "O 0.000 0.000 -3.210", "Zn 1.625 -0.938 -2.640", "Zn -1.625 -0.938 -2.640", "Zn 0.000 1.876 -2.640", "Zn 1.639 0.947 2.635", "Zn -0.001 -1.894 2.635", "Zn -1.640 0.947 2.634", "Zn -1.623 -2.829 0.010", "Zn 1.623 -2.829 0.010", "Zn -3.261 0.009 0.010", "Zn 1.638 2.820 0.010", "Zn 3.262 0.009 0.010", "Zn -1.638 2.820 0.010"], "at_the_reference": ["Fe 0.000 0.000 0.000", "O 0.000 0.000 1.899", "O -1.561 -0.901 -0.603", "O 1.561 -0.901 -0.603", "O 0.000 1.802 -0.603", "O 0.000 0.000 -3.210", "Zn -1.625 -0.939 -2.640", "Zn 1.625 -0.938 -2.640", "Zn 0.000 1.876 -2.640", "Zn -1.640 -0.947 2.632", "Zn 1.640 -0.947 2.632", "Zn 0.000 1.894 2.632", "Zn 1.640 2.819 0.008", "Zn 3.261 0.010 0.008", "Zn -1.621 -2.830 0.008", "Zn 1.621 -2.829 0.008", "Zn -3.261 0.010 0.008", "Zn -1.640 2.819 0.008"]}, "run_times": ["r²SCAN relaxation of the perfect crystal, in the DFT code (4 atoms): 13 s on 8 vCPUs (AMD EPYC).", "r²SCAN relaxation of a fault, with single points of it and of the perfect crystal, in the DFT code, 2 runs (18 to 38 atoms): 54 to 110 s each on 16 vCPUs (AMD EPYC).", "a search of a guest's sites and forms on the learned potential PET-MAD (216 atoms): 77 s on 16 vCPUs (Intel Xeon).", "r²SCAN runs of the wide cell without a guest, in the DFT code, 2 runs (216 atoms): 41 to 176 s each on 16 vCPUs (AMD EPYC, Intel Xeon).", "r²SCAN relaxation and single point of a guest at one site, in the DFT code, 6 runs (216 atoms): 777 to 1,952 s each on 16 vCPUs (AMD EPYC, Intel Xeon).", "HSE06 single points on r²SCAN's structures, in the DFT code (216 atoms): 155 s on one H100.", "PBEsol search for the perfect crystal's volume, in the DFT code (4 atoms): 4 s on 8 vCPUs (AMD EPYC).", "PBEsol single points on r²SCAN's structures, in the DFT code, 4 runs (216 atoms): 405 to 639 s each on 16 vCPUs (AMD EPYC 9755, Intel Xeon 6975P-C, Intel Xeon Platinum 8488C)."]}